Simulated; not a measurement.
{"material": "Cmc2₁ Ag₂GeS₃(100) on Fm-3m PbF₂(111)", "family": "junctions of semiconductors and insulators", "design": {"substrate": "PbF2", "film": "Ag2GeS3", "fit": 1}, "method": "One abrupt interface between two stoichiometric slabs in vacuum, at 0 K, with the film strained to the substrate. Indices are on the axes of each space group's standard setting. Each crystal was relaxed beforehand in r²SCAN+rVV10 in VASP. The learned potential PET-MAD ranked its faces and endings, and with D3 chose the arrangement, and but for magnetic metals and some other magnets set the film's thinning and inner displacements and each slab's far face, which DFT holds as they are. r²SCAN+rVV10 in our DFT code (PAW, 480 eV, dipole correction) relaxed up to 6 Å on each side of the interface, and the same atoms of each slab alone, for up to three pairs of endings. The values are those of the pair with the highest work of separation less the cost of its two cuts, which is the potential's less what the bare slabs gain in DFT. Band edges are those of the unstrained bulk crystals in HSE06, plus any spin–orbit shift, lined up by the atoms' potentials in each slab's middle, and followed to the interface along any field there. The spin–orbit shifts of PbF₂ are HSE06's own, on that build. They're how far the whole zone's edges move, against the mean potential, when the coupling is turned on. The spin–orbit shifts of Ag₂GeS₃ are from r²SCAN in VASP.", "check_against_measurements": {"summary": "The valence offsets were compared with published measurements on 103 pairs, whatever face was measured, and the conduction offsets on 40, many of them derived from measured gaps. They were 0.91 and 0.93 eV off (root mean square). Half of the valence offsets were within 0.38 eV, but 19 missed by over 1 eV, and the worst by 3.9 eV. Sorted afterwards, those with a face that is said to be made neutral by a partly filled plane, or with a warning of a field, did no better than predicting no change, and those with a gap of over 6 eV were about 1.2 eV off. The work and the dipole are unchecked. About a fifth of the library was added after this comparison: most of its magnets, ordered alloys and semimetals, every crystal of over 24 atoms, and those with Pr, Nd or a noble gas.", "properties": {"valence offset": {"bar": "missed, with a mean error in a change of 0.92 eV, against a bar of 0.35 and 1.76 for predicting no change", "least_change_taken_as_resolved": "0.95 eV"}, "conduction offset": {"bar": "missed, with a mean error in a change of 0.70 eV, against a bar of 0.35 and 1.42 for predicting no change", "least_change_taken_as_resolved": "0.95 eV"}}}, "known_limit": "Our DFT code often warns that a k-mesh, which is shifted off Γ, lacks the crystal's symmetry. For 107 bulk crystals with that warning, the HSE06 gaps were within 0.1 eV of VASP's. Its effect on the slabs is untested.", "warnings": ["Nothing tests how far the two crystals would react in time, or whether this interface could be grown. Other faces, endings or oxygen contents can give very different values."], "caution": "Some of these results are doubtful; see the notes after them.", "substrate": {"formula": "PbF2", "space_group": "Fm-3m", "lattice_lengths_A": [5.894, 5.894, 5.894], "face": "(111)", "cells_in_the_ending": 1, "outer_planes_before_relaxing": "F, Pb at 0.9 Å, F at 1.7 Å", "on_the_relaxed_bare_face": "each element's outermost atom lies at a depth of 0.0 Å for F and 0.7 Å for Pb", "hse06_gap_eV": 5.32, "r2scan_rvv10_gap_without_spin_orbit_coupling_eV": 4.88, "spin_orbit_coupling_included": true, "bare_ionisation_energy_eV": 7.54, "bare_electron_affinity_eV": 2.22}, "film": {"formula": "Ag2GeS3", "space_group": "Cmc2_1", "lattice_lengths_A": [11.71, 6.995, 6.43], "face": "(100)", "cells_in_the_ending": 1, "outer_planes_before_relaxing": "Ag₂S₂, Ge₂S₂ at 1.8 Å", "on_the_relaxed_bare_face": "each element's outermost atom lies at a depth of 0.0 Å for S, 0.7 Å for Ag and 1.9 Å for Ge", "note": "The lattice lengths are the unstrained crystal's, and the bare levels the strained film's.", "hse06_gap_eV": 1.62, "r2scan_rvv10_gap_without_spin_orbit_coupling_eV": 0.92, "spin_orbit_coupling_included": true, "bare_ionisation_energy_eV": 6.2, "bare_electron_affinity_eV": 4.58}, "fit": "2 cells of Ag₂GeS₃(100) on 6 of PbF₂(111), with [010] along [1-21], in 90.2 Å² and 204 atoms; the film is strained by +3.2% and −2.8% in the plane and −0.5% along its normal", "values": {"valence_offset_eV": 1.64, "conduction_offset_eV": -2.07, "work_of_separation_J_per_m2": 0.3, "shortest_distance_across_A": 2.66, "interface_dipole_eV": 0.29, "alignment": "straddling (type I), with the lower conduction edge in Ag₂GeS₃ and the higher valence edge in Ag₂GeS₃"}, "standard_errors": {}, "definitions": {"valence_offset_eV": "The film's valence edge less the substrate's.", "conduction_offset_eV": "The film's conduction edge less the substrate's.", "work_of_separation_J_per_m2": "The energy to part the interface into two relaxed slabs, with the film still strained.", "shortest_distance_across_A": "The shortest distance between an atom of the substrate and one of the film.", "interface_dipole_eV": "How far joining raises the film's levels against the substrate's, from where a common vacuum level puts them."}, "search": ["the learned potential PET-MAD, with D3's dispersion, relaxed 32 placings, and has a work of separation of 0.30 J/m² for this one", "PbF₂ ends, before relaxing and in one cell of its face, in F, Pb at 0.9 Å, F at 1.7 Å", "Ag₂GeS₃ ends, before relaxing and in one cell of its face, in Ag₂S₂, Ge₂S₂ at 1.8 Å"], "other_endings": [], "bonding": "shortest distance across 2.66 Å (Ag–F, the film's atom first); contacts within 1.17 times their covalent radii and 0.7 Å of both atoms' shortest: none", "structure": {"cell_A": [[0.0, 7.218, 0.0], [-12.502, 0.0, 0.0], [0.0, 0.0, 56.0]], "symbols": "F Pb F F Pb F F Pb F F Pb F F Pb F F Pb F F Pb F F Pb F F Pb F F Pb F F Pb F F Pb F F Pb F F Pb F F Pb F F Pb F F Pb F F Pb F F Pb F F Pb F F Pb F F Pb F F Pb F F Pb F F Pb F F Pb F F Pb F F Pb F F Pb F F Pb F F Pb F F Pb F F Pb F F Pb F F Pb F F Pb F S S Ag Ag Ge Ge S S Ag Ag S S S S Ag Ag Ge Ge S S Ag Ag S S S S Ag Ag Ge Ge S S Ag Ag S S S S Ag Ag Ge Ge S S Ag Ag S S S S Ag Ag Ge Ge S S Ag Ag S S S S Ag Ag Ge Ge S S Ag Ag S S S S Ag Ag Ge Ge S S Ag Ag S S S S Ag Ag Ge Ge S S Ag Ag S S", "substrate_atoms": 108, "positions_from_the_learned_potential_A": [[-8.34, 0.01, 7.01], [-6.26, 1.21, 7.67], [-8.34, 2.41, 8.6], [-6.25, 1.21, 10.13], [-8.34, 2.41, 11.06], [-8.34, 0.0, 11.93], [-8.34, 2.41, 13.63], [-8.34, 0.0, 14.48], [-6.25, 1.2, 15.33], [-8.34, 0.0, 17.03], [-6.25, 1.2, 17.88], [-8.34, 2.41, 18.74], [-6.25, 1.2, 20.44], [-8.34, 2.41, 21.3], [-8.34, 7.18, 22.15], [-8.33, 2.33, 23.74], [-8.33, 7.18, 24.6], [-6.31, 1.17, 25.39], [-10.42, 3.62, 7.01], [-8.34, 4.82, 7.67], [-10.42, 6.02, 8.6], [-8.33, 4.82, 10.13], [-10.42, 6.02, 11.06], [-10.42, 3.61, 11.93], [-10.42, 6.02, 13.63], [-10.42, 3.61, 14.48], [-8.34, 4.81, 15.33], [-10.42, 3.61, 17.03], [-8.34, 4.81, 17.88], [-10.42, 6.02, 18.74], [-8.34, 4.81, 20.44], [-10.43, 6.01, 21.3], [-10.43, 3.59, 22.21], [-10.47, 6.0, 23.76], [-10.45, 3.6, 24.69], [-8.34, 4.74, 25.15], [-4.17, 0.01, 7.01], [-2.09, 1.21, 7.67], [-4.17, 2.41, 8.6], [-2.08, 1.21, 10.13], [-4.17, 2.41, 11.06], [-4.17, 0.0, 11.93], [-4.17, 2.41, 13.63], [-4.17, 0.0, 14.48], [-2.08, 1.2, 15.33], [-4.17, 0.0, 17.03], [-2.08, 1.2, 17.88], [-4.17, 2.41, 18.74], [-2.08, 1.2, 20.44], [-4.17, 2.41, 21.31], [-4.17, 0.02, 22.23], [-4.15, 2.41, 23.78], [-4.17, 0.02, 24.7], [-2.06, 1.36, 25.55], [-6.25, 3.62, 7.01], [-4.17, 4.82, 7.67], [-6.25, 6.02, 8.6], [-4.17, 4.82, 10.13], [-6.25, 6.02, 11.06], [-6.25, 3.61, 11.93], [-6.25, 6.02, 13.63], [-6.25, 3.61, 14.48], [-4.17, 4.81, 15.33], [-6.25, 3.61, 17.03], [-4.17, 4.81, 17.88], [-6.25, 6.02, 18.74], [-4.17, 4.81, 20.44], [-6.25, 6.01, 21.28], [-6.24, 3.61, 22.22], [-6.19, 6.04, 23.76], [-6.25, 3.61, 24.68], [-4.2, 4.88, 25.3], [-0.0, 0.01, 7.01], [-10.43, 1.21, 7.67], [-0.0, 2.41, 8.6], [-10.42, 1.21, 10.13], [-0.0, 2.41, 11.06], [-0.0, 0.0, 11.93], [-12.5, 2.41, 13.63], [-0.0, 0.0, 14.48], [-10.42, 1.2, 15.33], [-0.0, 0.0, 17.03], [-10.42, 1.2, 17.88], [-12.5, 2.41, 18.74], [-10.42, 1.2, 20.44], [-0.0, 2.41, 21.31], [-0.01, 0.0, 22.23], [-0.03, 2.4, 23.78], [-0.02, 7.21, 24.7], [-10.38, 1.11, 25.35], [-2.08, 3.62, 7.01], [-0.01, 4.82, 7.67], [-2.08, 6.02, 8.6], [-12.5, 4.82, 10.13], [-2.09, 6.02, 11.06], [-2.08, 3.61, 11.93], [-2.08, 6.02, 13.63], [-2.08, 3.61, 14.48], [-0.0, 4.81, 15.33], [-2.08, 3.61, 17.03], [0.0, 4.81, 17.88], [-2.08, 6.02, 18.74], [0.0, 4.81, 20.44], [-2.09, 6.03, 21.31], [-2.08, 3.64, 22.25], [-2.09, 6.13, 23.79], [-2.1, 3.65, 24.72], [-12.49, 4.84, 25.28], [-8.33, 2.98, 48.99], [-11.45, 6.15, 48.99], [-10.51, 3.98, 48.34], [-1.12, 5.14, 48.34], [-10.88, 7.08, 47.11], [-7.76, 2.04, 47.11], [-8.58, 7.13, 47.06], [-11.71, 1.99, 47.06], [-1.41, 5.44, 45.26], [-10.77, 3.69, 45.27], [-11.45, 6.07, 45.26], [-8.32, 3.06, 45.26], [-8.22, 6.77, 43.11], [-11.34, 2.36, 43.11], [-10.72, 7.15, 43.05], [-1.34, 1.98, 43.05], [-10.85, 3.41, 41.27], [-7.73, 5.72, 41.27], [-8.55, 3.59, 41.27], [-11.67, 5.54, 41.27], [-1.35, 1.98, 39.49], [-10.71, 7.14, 39.49], [-11.34, 2.36, 39.43], [-8.21, 6.77, 39.43], [-8.22, 3.16, 37.29], [-11.34, 5.97, 37.29], [-10.72, 3.54, 37.23], [-1.34, 5.59, 37.22], [-10.85, 7.02, 35.45], [-7.73, 2.11, 35.45], [-8.55, 7.2, 35.45], [-11.67, 1.93, 35.45], [-1.35, 5.59, 33.66], [-10.71, 3.54, 33.67], [-11.34, 5.96, 33.61], [-8.21, 3.16, 33.6], [-8.36, 6.68, 31.48], [-11.42, 2.49, 31.46], [-10.86, 0.07, 31.42], [-1.33, 1.75, 31.51], [-10.93, 3.53, 29.62], [-7.79, 5.61, 29.69], [-8.6, 3.49, 29.53], [-11.67, 5.67, 29.57], [-1.4, 1.6, 28.2], [-10.2, 0.72, 27.98], [-11.63, 2.61, 27.77], [-8.3, 6.52, 27.76], [-2.08, 2.98, 48.99], [-5.2, 6.15, 48.99], [-4.26, 3.98, 48.34], [-7.38, 5.14, 48.34], [-4.63, 7.08, 47.11], [-1.51, 2.04, 47.11], [-2.33, 7.13, 47.06], [-5.46, 1.99, 47.06], [-7.66, 5.44, 45.26], [-4.52, 3.69, 45.27], [-5.2, 6.07, 45.26], [-2.07, 3.06, 45.26], [-1.97, 6.77, 43.11], [-5.09, 2.36, 43.11], [-4.47, 7.15, 43.05], [-7.59, 1.98, 43.05], [-4.6, 3.41, 41.27], [-1.48, 5.72, 41.27], [-2.29, 3.59, 41.27], [-5.42, 5.54, 41.27], [-7.6, 1.98, 39.49], [-4.46, 7.14, 39.49], [-5.09, 2.36, 39.43], [-1.96, 6.77, 39.43], [-1.97, 3.16, 37.29], [-5.09, 5.97, 37.29], [-4.47, 3.54, 37.23], [-7.59, 5.59, 37.22], [-4.6, 7.02, 35.45], [-1.48, 2.11, 35.45], [-2.29, 7.2, 35.45], [-5.42, 1.93, 35.45], [-7.6, 5.59, 33.66], [-4.46, 3.54, 33.67], [-5.09, 5.96, 33.61], [-1.96, 3.16, 33.6], [-2.08, 6.64, 31.44], [-5.25, 2.44, 31.47], [-4.51, 0.09, 31.46], [-7.73, 1.87, 31.35], [-4.59, 3.49, 29.67], [-1.46, 5.63, 29.6], [-2.29, 3.5, 29.75], [-5.47, 5.59, 29.7], [-7.09, 1.36, 28.12], [-4.25, 0.31, 28.38], [-5.04, 2.58, 27.74], [-2.07, 6.49, 27.7]], "relaxed_positions_A": [[-8.34, 0.01, 7.01], [-6.26, 1.21, 7.67], [-8.34, 2.41, 8.6], [-6.25, 1.21, 10.13], [-8.34, 2.41, 11.06], [-8.34, 0.0, 11.93], [-8.34, 2.41, 13.63], [-8.34, 0.0, 14.48], [-6.25, 1.2, 15.33], [-8.34, 0.0, 17.03], [-6.25, 1.2, 17.88], [-8.34, 2.41, 18.74], [-6.25, 1.2, 20.44], [-8.34, 2.41, 21.29], [-8.34, 7.19, 22.14], [-8.33, 2.32, 23.73], [-8.34, 7.18, 24.57], [-6.31, 1.17, 25.37], [-10.42, 3.62, 7.01], [-8.34, 4.82, 7.67], [-10.42, 6.02, 8.6], [-8.33, 4.82, 10.13], [-10.42, 6.02, 11.06], [-10.42, 3.61, 11.93], [-10.42, 6.02, 13.63], [-10.42, 3.61, 14.48], [-8.34, 4.81, 15.33], [-10.42, 3.61, 17.03], [-8.34, 4.81, 17.88], [-10.42, 6.02, 18.74], [-8.34, 4.81, 20.44], [-10.44, 6.01, 21.29], [-10.43, 3.6, 22.21], [-10.48, 6.01, 23.74], [-10.44, 3.6, 24.66], [-8.34, 4.74, 25.06], [-4.17, 0.01, 7.01], [-2.09, 1.21, 7.67], [-4.17, 2.41, 8.6], [-2.08, 1.21, 10.13], [-4.17, 2.41, 11.06], [-4.17, 0.0, 11.93], [-4.17, 2.41, 13.63], [-4.17, 0.0, 14.48], [-2.08, 1.2, 15.33], [-4.17, 0.0, 17.03], [-2.08, 1.2, 17.88], [-4.17, 2.41, 18.74], [-2.08, 1.2, 20.44], [-4.16, 2.41, 21.3], [-4.16, 0.01, 22.23], [-4.14, 2.4, 23.77], [-4.18, 0.01, 24.68], [-2.06, 1.37, 25.55], [-6.25, 3.62, 7.01], [-4.17, 4.82, 7.67], [-6.25, 6.02, 8.6], [-4.17, 4.82, 10.13], [-6.25, 6.02, 11.06], [-6.25, 3.61, 11.93], [-6.25, 6.02, 13.63], [-6.25, 3.61, 14.48], [-4.17, 4.81, 15.33], [-6.25, 3.61, 17.03], [-4.17, 4.81, 17.88], [-6.25, 6.02, 18.74], [-4.17, 4.81, 20.44], [-6.24, 6.01, 21.28], [-6.24, 3.61, 22.22], [-6.2, 6.04, 23.75], [-6.24, 3.61, 24.66], [-4.2, 4.88, 25.25], [-0.0, 0.01, 7.01], [-10.43, 1.21, 7.67], [-0.0, 2.41, 8.6], [-10.42, 1.21, 10.13], [-0.0, 2.41, 11.06], [0.0, 0.0, 11.93], [-12.5, 2.41, 13.63], [0.0, 0.0, 14.48], [-10.42, 1.2, 15.33], [0.0, 0.0, 17.03], [-10.42, 1.2, 17.88], [-12.5, 2.41, 18.74], [-10.42, 1.2, 20.44], [-0.0, 2.4, 21.31], [-0.01, 0.0, 22.23], [-0.03, 2.39, 23.77], [-0.02, 7.2, 24.68], [-10.39, 1.1, 25.32], [-2.08, 3.62, 7.01], [-0.01, 4.82, 7.67], [-2.08, 6.02, 8.6], [-12.5, 4.82, 10.13], [-2.09, 6.02, 11.06], [-2.08, 3.61, 11.93], [-2.08, 6.02, 13.63], [-2.08, 3.61, 14.48], [0.0, 4.81, 15.33], [-2.08, 3.61, 17.03], [0.0, 4.81, 17.88], [-2.08, 6.02, 18.74], [0.0, 4.81, 20.44], [-2.08, 6.02, 21.31], [-2.09, 3.64, 22.25], [-2.1, 6.14, 23.78], [-2.1, 3.65, 24.7], [-12.49, 4.84, 25.23], [-8.35, 2.98, 48.95], [-11.47, 6.15, 48.96], [-10.53, 3.98, 48.31], [-1.14, 5.14, 48.31], [-10.91, 7.08, 47.08], [-7.78, 2.04, 47.08], [-8.6, 7.13, 47.03], [-11.73, 1.99, 47.02], [-1.43, 5.44, 45.23], [-10.79, 3.69, 45.23], [-11.47, 6.07, 45.23], [-8.34, 3.06, 45.22], [-8.24, 6.77, 43.08], [-11.36, 2.36, 43.08], [-10.74, 7.15, 43.02], [-1.36, 1.98, 43.01], [-10.87, 3.41, 41.24], [-7.75, 5.72, 41.24], [-8.57, 3.59, 41.24], [-11.69, 5.54, 41.24], [-1.37, 1.98, 39.45], [-10.73, 7.14, 39.46], [-11.36, 2.36, 39.4], [-8.23, 6.77, 39.39], [-8.24, 3.16, 37.25], [-11.36, 5.97, 37.25], [-10.74, 3.54, 37.2], [-1.36, 5.59, 37.19], [-10.87, 7.02, 35.41], [-7.75, 2.11, 35.41], [-8.57, 7.2, 35.41], [-11.69, 1.93, 35.42], [-1.37, 5.59, 33.63], [-10.73, 3.54, 33.64], [-11.36, 5.96, 33.58], [-8.23, 3.16, 33.57], [-8.34, 6.72, 31.45], [-11.41, 2.46, 31.43], [-10.85, 0.03, 31.38], [-1.35, 1.8, 31.47], [-10.92, 3.54, 29.6], [-7.79, 5.61, 29.66], [-8.6, 3.5, 29.5], [-11.67, 5.68, 29.53], [-1.37, 1.62, 28.12], [-10.15, 0.75, 27.94], [-11.6, 2.63, 27.73], [-8.3, 6.49, 27.73], [-2.1, 2.98, 48.95], [-5.22, 6.15, 48.96], [-4.28, 3.98, 48.31], [-7.4, 5.14, 48.31], [-4.65, 7.08, 47.08], [-1.53, 2.04, 47.08], [-2.35, 7.13, 47.03], [-5.48, 1.99, 47.02], [-7.68, 5.44, 45.23], [-4.54, 3.69, 45.23], [-5.22, 6.07, 45.23], [-2.09, 3.06, 45.22], [-1.99, 6.77, 43.08], [-5.11, 2.36, 43.08], [-4.49, 7.15, 43.02], [-7.62, 1.98, 43.01], [-4.62, 3.41, 41.24], [-1.5, 5.72, 41.24], [-2.32, 3.59, 41.24], [-5.44, 5.54, 41.24], [-7.62, 1.98, 39.45], [-4.48, 7.14, 39.46], [-5.11, 2.36, 39.4], [-1.98, 6.77, 39.39], [-1.99, 3.16, 37.25], [-5.11, 5.97, 37.25], [-4.49, 3.54, 37.2], [-7.62, 5.59, 37.19], [-4.62, 7.02, 35.41], [-1.5, 2.11, 35.41], [-2.32, 7.2, 35.41], [-5.44, 1.93, 35.42], [-7.62, 5.59, 33.63], [-4.48, 3.54, 33.64], [-5.11, 5.96, 33.58], [-1.98, 3.16, 33.57], [-2.08, 6.67, 31.41], [-5.23, 2.43, 31.43], [-4.55, 0.05, 31.43], [-7.74, 1.93, 31.32], [-4.59, 3.5, 29.64], [-1.46, 5.63, 29.58], [-2.29, 3.5, 29.7], [-5.46, 5.6, 29.64], [-7.04, 1.29, 28.03], [-4.21, 0.34, 28.36], [-5.04, 2.6, 27.71], [-2.06, 6.5, 27.68]], "largest_force_eV_per_A": 0.064}, "notes_on_the_results": {"warnings": ["The comparison with measurements had no search of the whole zone, and took every spin–orbit shift from r²SCAN, so it doesn't test how the edges of PbF₂ are found here."]}, "run_times": ["structure search with the learned potential PET-MAD and D3 (204 atoms): 562 s on 16 vCPUs (AMD EPYC).", "r²SCAN+rVV10 potentials and edges of a bulk crystal in our DFT code, 2 runs (3 to 12 atoms): 5 to 7 s each on 16 vCPUs (AMD EPYC).", "HSE06 band edges of a bulk crystal in our DFT code, 2 runs (3 to 12 atoms): 6 to 14 s each on 16 vCPUs (AMD EPYC).", "r²SCAN+rVV10 relaxation of a slab in our DFT code, 3 runs (96 to 204 atoms): 83 to 412 s each on 16 vCPUs (AMD EPYC).", "r²SCAN+rVV10 single point of a slab in our DFT code, 3 runs (96 to 204 atoms): 43 to 340 s each on 16 vCPUs (AMD EPYC).", "HSE06 band edges of PbF₂, at listed points and over the zone, in our DFT code (3 atoms): 8 s on 16 vCPUs (AMD EPYC).", "HSE06 band edges of PbF₂ over the zone, without and with spin–orbit coupling, each started from r²SCAN, in our DFT code (3 atoms): 28 s on 16 vCPUs (Intel Xeon).", "HSE06 band edges of Ag₂GeS₃, at listed points and over the zone, in our DFT code (12 atoms): 29 s on 16 vCPUs (AMD EPYC)."]}